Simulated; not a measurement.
{"formula": "Sr5Pt2Ag", "space_group": "I4/mcm", "property": "plasma frequency and Fermi velocity", "method": {"name": "r²SCAN", "program": "The DFT code and BoltzTraP2 26.3.1", "known_error": "In our tests on 28 metals, its plasma frequencies missed the measured ones by 13% in the median and were mostly too high, most of all in the magnets Fe and FeSn, at 1.7 and 2.6 times the measured."}, "notes": ["BoltzTraP2 interpolated the bands from 728 irreducible k-points. The sums over the Fermi surface are at 300 K, without spin–orbit coupling. The plasma frequency is Drude's, unscreened. All electrons are taken to have one mean free path λ, which isn't calculated. Correlations that make electrons heavier are left out."], "structure": {"cell": {"a": 8.2, "c": 15.383}, "sites": [["Sr", "4c", 0, 0, 0], ["Sr", "16l", 0.1693, 0.6693, 0.1333], ["Pt", "8h", 0.3754, 0.8754, 0], ["Ag", "4a", 0, 0, 0.25]], "relaxed_in": "r²SCAN", "starting_structure": "a guess, made by putting other elements into another crystal's structure, and relaxing or resizing it with learned potentials"}, "values": {"plasma_frequency_eV": 2.4, "rms_fermi_velocity_1e5_m_per_s": 3.31, "resistivity_times_mean_free_path_1e-16_ohm_m2": 30.5, "lowest_plasma_frequency_eV": 2.19, "highest_plasma_frequency_eV": 2.78, "resistivity_times_mean_free_path_along_best_axis_1e-16_ohm_m2": 22.9, "resistivity_times_mean_free_path_along_worst_axis_1e-16_ohm_m2": 36.5}, "ground_state": {"method": "r²SCAN", "program": "dft", "energy_above_hull_meV_per_atom": 2, "magnetic_order": "none"}, "notes_on_the_results": {"notes": ["The plasma frequency is 2.19 eV in the ab plane and 2.78 along c, with a root mean square of 2.40. On their own k-mesh, these sums have 0.65 states per eV and atom at the Fermi level.", "The resistivity times λ is 36.5 × 10⁻¹⁶ Ω m² in the ab plane and 22.9 along c, with a harmonic mean of 30.5."]}, "run_times": {"this_property": ["r²SCAN single point with band energies, 9 runs (16 atoms, 5×5×5 k-mesh): from 13 s (bands at 20 k-points) to 62 s (bands at 728 k-points) on 16 vCPUs (AMD EPYC), summing to 5.7 min.", "BoltzTraP2, band interpolation and Boltzmann transport, 5 runs (16 atoms, 7 bands): from 2 s (114 irreducible k-points) to 11 s (728 irreducible k-points) on 4 vCPUs (AMD EPYC), summing to 22 s.", "Together these used 92 vCPU-minutes."]}}